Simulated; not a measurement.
{"material": "I4/mmm Pt₂Si(100) on I4/mcm SrS₂(100)", "family": "metals on semiconductors and insulators", "design": {"substrate": "SrS2", "film": "Pt2Si", "fit": 1}, "method": "One abrupt interface between two stoichiometric slabs in vacuum, at 0 K, with the film strained to the substrate. Indices are on the axes of each space group's standard setting. Each crystal was relaxed beforehand in r²SCAN+rVV10 in VASP. The learned potential PET-MAD ranked its faces and endings, and with D3 chose the arrangement, and but for magnetic metals and some other magnets set the film's thinning and inner displacements and each slab's far face, which DFT holds as they are. r²SCAN+rVV10 in our DFT code (PAW, 480 eV, dipole correction) relaxed up to 6 Å on each side of the interface, and the same atoms of each slab alone, for up to three pairs of endings. The values are those of the pair with the highest work of separation less the cost of its two cuts, which is the potential's less what the bare slabs gain in DFT. Band edges are those of the unstrained bulk crystals in HSE06, plus any spin–orbit shift from r²SCAN in VASP, lined up by the atoms' potentials in each slab's middle, and followed to the interface along any field there.", "check_against_measurements": {"summary": "The barriers were compared with published measurements on 249 pairs, whatever face was measured and with a pair's two barriers related by its measured gap, and were 0.45 eV off for electrons and 0.53 for holes (root mean square), with the largest misses on wide gaps. Their differences between two substrates under one metal beat predicting none, though for electrons only narrowly without the gaps of over 5 eV, but those between two metals on one substrate didn't: they were 0.44 eV off against 0.38, though 70% of those measured at 0.2 eV or more had the right sign. The works were compared with those of 62 pairs, mostly from liquid drops on ceramics or glass and then raised by 28% (the median by which the solid metals' calculated surface energies exceed their liquids' measured surface tensions), and were 0.76 J/m² too high on average, most of all on nitrides, SiC and diamond, and their differences were worse than predicting none (1.04 against 0.54 J/m²). The dipole is unchecked. Where two metals' barriers were calculated to differ by 0.65 eV or more, the measured difference was typically a third of that, so a ranking of metals is the calculation's, and may not hold in real contacts. The 25 electron barriers that were calculated at 0.6 eV or less, with 1.5 eV or more for holes, were 0.5 eV too low on average. About a fifth of the library was added after this comparison: most of its magnets, ordered alloys and semimetals, every crystal of over 24 atoms, and those with Pr, Nd or a noble gas. Eleven electron barriers with those metals, seven of them Cr's, were then 0.77 eV off, or 0.43 without Cr on BN, which was 2.2 eV too low. Three more were stopped unfinished.", "properties": {"electron barrier": {"bar": "missed, with an error in a change of substrate of 0.63 eV, against a bar of 0.40 and 1.31 for predicting no change", "least_change_taken_as_resolved": "0.65 eV"}, "hole barrier": {"bar": "missed, with an error in a change of substrate of 0.80 eV, against a bar of 0.40 and 1.71 for predicting no change", "least_change_taken_as_resolved": "0.8 eV"}}, "failed": {"a barrier's change between two metals on one substrate": "an error of 0.44 eV, against a bar of 0.40 and 0.38 for predicting no change", "work of separation": "an error in a change of 1.04 J/m², against a bar of 0.45 and 0.54 for predicting no change"}}, "known_limit": "Against measurements of liquid metals on crystals with a gap, this method's works of separation did worse than predicting no change. They are those of ideal, clean faces, and can be many times the measured ones, above all on diamond, SiC and nitrides. Our DFT code often warns that a k-mesh, which is shifted off Γ, lacks the crystal's symmetry. For 107 bulk crystals with that warning, the HSE06 gaps were within 0.1 eV of VASP's. Its effect on the slabs is untested.", "warnings": ["Nothing tests how far the two crystals would react in time, or whether this interface could be grown. Other faces, endings or oxygen contents can give very different values."], "substrate": {"formula": "SrS2", "space_group": "I4/mcm", "lattice_lengths_A": [6.103, 6.103, 7.635], "face": "(100)", "cells_in_the_ending": 1, "outer_planes_before_relaxing": "S₂, Sr₂ at 0.7 Å, S₂ at 1.5 Å", "on_the_relaxed_bare_face": "each element's outermost atom lies at a depth of 0.0 Å for S and 0.9 Å for Sr", "hse06_gap_eV": 2.38, "r2scan_rvv10_gap_without_spin_orbit_coupling_eV": 1.68, "spin_orbit_coupling_included": true, "bare_ionisation_energy_eV": 4.91, "bare_electron_affinity_eV": 2.53}, "film": {"formula": "Pt2Si", "space_group": "I4/mmm", "lattice_lengths_A": [3.938, 3.938, 5.954], "face": "(100)", "cells_in_the_ending": 1, "outer_planes_before_relaxing": "Pt₂Si, Pt₂Si at 2.0 Å", "on_the_relaxed_bare_face": "each element's outermost atom lies at a depth of 0.0 Å for Si and 0.1 Å for Pt", "note": "The lattice lengths are the unstrained crystal's, and the bare levels the strained film's.", "bare_work_function_eV": 5.22}, "fit": "2 cells of Pt₂Si(100) on 1 of SrS₂(100), with [001] along [010], in 46.6 Å² and 72 atoms; the film is strained by +2.5% and −3.0% in the plane and +0.8% along its normal", "values": {"electron_barrier_eV": 1.86, "hole_barrier_eV": 0.52, "work_of_separation_J_per_m2": 1.35, "shortest_distance_across_A": 2.34, "interface_dipole_eV": 0.83}, "standard_errors": {}, "definitions": {"electron_barrier_eV": "The substrate's conduction edge less the Fermi level.", "hole_barrier_eV": "The Fermi level less the substrate's valence edge.", "work_of_separation_J_per_m2": "The energy to part the interface into two relaxed slabs, with the film still strained.", "shortest_distance_across_A": "The shortest distance between an atom of the substrate and one of the film.", "interface_dipole_eV": "How far joining raises the film's levels against the substrate's, from where a common vacuum level puts them."}, "search": ["the learned potential PET-MAD, with D3's dispersion, relaxed 32 placings, and has a work of separation of 1.46 J/m² for this one", "SrS₂ ends, before relaxing and in one cell of its face, in S₂, Sr₂ at 0.7 Å, S₂ at 1.5 Å", "Pt₂Si ends, before relaxing and in one cell of its face, in Pt₂Si, Pt₂Si at 2.0 Å"], "other_endings": [], "bonding": "shortest distance across 2.34 Å (Pt–S, the film's atom first); contacts within 1.17 times their covalent radii and 0.7 Å of both atoms' shortest: Pt–S 4.3 per nm² at 2.34–2.38 Å, Si–Sr 4.3 per nm² at 3.41 Å, Pt–Sr 8.6 per nm² at 3.49–3.57 Å", "structure": {"cell_A": [[6.103, 0.0, 0.0], [0.0, 7.635, 0.0], [0.0, 0.0, 43.2]], "symbols": "S S Sr Sr S S S S Sr Sr S S S S Sr Sr S S S S Sr Sr S S S S Sr Sr S S S S Sr Sr S S Pt Pt Si Pt Pt Si Pt Pt Si Pt Pt Si Pt Pt Si Pt Pt Si Pt Pt Si Pt Pt Si Pt Pt Si Pt Pt Si Pt Pt Si Pt Pt Si", "substrate_atoms": 36, "positions_from_the_learned_potential_A": [[0.89, 0.0, 7.16], [5.22, 3.82, 7.16], [3.06, 5.73, 8.05], [3.05, 1.91, 8.05], [5.44, 0.0, 8.59], [0.67, 3.82, 8.59], [3.75, 3.82, 10.27], [2.35, 0.0, 10.27], [0.0, 1.91, 10.97], [0.0, 5.73, 10.97], [2.28, 3.82, 11.78], [3.83, 0.0, 11.78], [0.74, 0.0, 13.31], [5.36, 3.82, 13.31], [3.05, 5.73, 14.05], [3.05, 1.91, 14.05], [5.36, 7.64, 14.79], [0.74, 3.82, 14.79], [3.79, 3.82, 16.36], [2.31, 0.0, 16.36], [0.0, 1.91, 17.1], [0.0, 5.73, 17.1], [2.31, 3.82, 17.84], [3.79, 7.64, 17.84], [0.72, 0.0, 19.39], [5.38, 3.82, 19.4], [3.06, 5.72, 20.15], [3.06, 1.91, 20.14], [5.35, 0.01, 20.91], [0.75, 3.82, 20.91], [3.89, 3.82, 22.45], [2.17, 0.0, 22.38], [0.04, 1.91, 23.24], [0.03, 5.73, 23.23], [2.32, 3.83, 23.86], [3.74, 7.63, 23.78], [0.14, 1.98, 36.02], [3.02, 1.98, 36.02], [1.58, 3.89, 36.04], [3.11, 3.89, 34.05], [0.05, 3.89, 34.05], [4.63, 1.98, 34.19], [0.02, 1.98, 32.1], [3.13, 1.98, 32.1], [1.58, 3.89, 32.1], [3.07, 3.89, 30.11], [0.08, 3.89, 30.13], [4.63, 1.98, 30.13], [0.08, 1.98, 28.18], [3.09, 1.98, 28.15], [1.57, 3.89, 28.04], [3.06, 3.89, 26.06], [6.01, 3.89, 26.16], [4.62, 1.99, 26.29], [0.14, 5.79, 36.02], [3.02, 5.8, 36.02], [1.58, 0.07, 36.04], [3.11, 0.07, 34.05], [0.05, 0.07, 34.05], [4.63, 5.8, 34.19], [0.02, 5.8, 32.1], [3.13, 5.8, 32.1], [1.58, 0.07, 32.1], [3.07, 0.07, 30.11], [0.08, 0.07, 30.12], [4.63, 5.8, 30.13], [0.07, 5.8, 28.18], [3.09, 5.79, 28.15], [1.58, 0.07, 28.03], [3.1, 0.09, 26.08], [6.05, 0.07, 26.17], [4.61, 5.8, 26.28]], "relaxed_positions_A": [[0.89, 0.0, 7.16], [5.22, 3.82, 7.16], [3.06, 5.73, 8.05], [3.05, 1.91, 8.05], [5.44, 0.0, 8.59], [0.67, 3.82, 8.59], [3.75, 3.82, 10.27], [2.35, 0.0, 10.27], [0.0, 1.91, 10.97], [0.0, 5.73, 10.97], [2.28, 3.82, 11.78], [3.83, 0.0, 11.78], [0.74, 0.0, 13.31], [5.36, 3.82, 13.31], [3.05, 5.73, 14.05], [3.05, 1.91, 14.05], [5.36, 7.64, 14.79], [0.74, 3.82, 14.79], [3.79, 3.82, 16.36], [2.31, 0.0, 16.36], [0.0, 1.91, 17.1], [0.0, 5.73, 17.1], [2.31, 3.82, 17.84], [3.79, 7.64, 17.84], [0.7, 0.0, 19.39], [5.36, 3.82, 19.4], [3.04, 5.73, 20.14], [3.04, 1.92, 20.14], [5.33, 0.01, 20.9], [0.73, 3.82, 20.91], [3.83, 3.82, 22.45], [2.15, 0.01, 22.36], [-0.0, 1.91, 23.23], [-0.01, 5.74, 23.23], [2.26, 3.84, 23.87], [3.71, 7.64, 23.77], [0.18, 1.97, 36.06], [3.07, 1.97, 36.06], [1.62, 3.88, 36.08], [3.15, 3.88, 34.08], [0.09, 3.88, 34.08], [4.67, 1.97, 34.23], [0.06, 1.97, 32.13], [3.18, 1.97, 32.13], [1.62, 3.88, 32.14], [3.12, 3.88, 30.14], [0.13, 3.88, 30.16], [4.67, 1.98, 30.15], [0.13, 1.98, 28.21], [3.13, 1.98, 28.18], [1.62, 3.88, 28.03], [3.1, 3.89, 26.06], [6.04, 3.89, 26.18], [4.65, 1.98, 26.32], [0.18, 5.79, 36.06], [3.07, 5.79, 36.06], [1.62, 0.06, 36.08], [3.15, 0.06, 34.08], [0.09, 0.06, 34.08], [4.67, 5.79, 34.23], [0.06, 5.79, 32.13], [3.18, 5.79, 32.13], [1.62, 0.07, 32.14], [3.12, 0.06, 30.14], [0.13, 0.07, 30.15], [4.67, 5.79, 30.15], [0.13, 5.79, 28.21], [3.13, 5.79, 28.17], [1.63, 0.07, 28.05], [3.12, 0.08, 26.08], [6.08, 0.07, 26.2], [4.65, 5.79, 26.31]], "largest_force_eV_per_A": 0.017}, "run_times": ["structure search with the learned potential PET-MAD and D3 (72 atoms): 183 s on 16 vCPUs (AMD EPYC).", "r²SCAN+rVV10 potentials and edges of a bulk crystal in our DFT code (6 atoms): 5 s on 16 vCPUs (AMD EPYC).", "HSE06 band edges of a bulk crystal in our DFT code (6 atoms): 10 s on 16 vCPUs (AMD EPYC).", "r²SCAN+rVV10 relaxation of a slab in our DFT code, 3 runs (36 to 72 atoms): 35 to 148 s each on 16 vCPUs (AMD EPYC).", "r²SCAN+rVV10 single point of a slab in our DFT code, 3 runs (36 to 72 atoms): 18 to 142 s each on 16 vCPUs (AMD EPYC)."]}